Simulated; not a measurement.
{"formula": "Ta6AlSi", "space_group": "Pm-3", "property": "orbital make-up of the electronic states", "method": {"name": "r²SCAN, with Löwdin's projections of the states", "program": "our DFT code", "known_error": "In our tests on 61 crystals, our DFT code and VASP agreed within 0.05 eV on a centre and 1 point on a share nine times in ten, but another choice of orbitals often changes a share by 10 to 60% of itself, and typically moves a centre by 0.1 eV, or by 0.3 for an early metal's d and 0.7 for a metal's p."}, "notes": ["Our DFT code projects the states on free atoms' orbitals, made orthogonal by Löwdin's method, and our own script averages over energy, so counts and shares are approximate.", "A shell's centre is the mean energy of the middle 80% of its filled states, over all its element's atoms, and its marks are the means around their 10% and 90% points. Its count includes its share of the bonds, so a formally empty shell has one too.", "Energies are from the Fermi level, and states are counted down to −17 eV. A shell may have gaps between its marks, so its centre is a mean and needn't be a level. Weight in a distant band can pull a mark far out, and the centre too.", "Densities of states are of both spins, and are converged to about 5%, except beside narrow peaks and in dips. Those at the Fermi level are averaged over about 0.1 eV, so beside a steep edge they take in its tail.", "The rest of the states lies in shells that aren't named, such as most elements' outer s, or in no orbital, as between the atoms. Most metals' empty p shells aren't projected on, so their neighbours' counts and shares take in part of that weight.", "These states are calculated without spin–orbit coupling, which would split Ta 5d."], "values": {"filled_shells": {"Ta 5d": {"electrons_per_atom": 4.1, "centre_eV": -2.04, "lower_mark_eV": -4.7, "upper_mark_eV": -0.3}, "Al 3p": {"electrons_per_atom": 2.4, "centre_eV": -2.85, "lower_mark_eV": -5.5, "upper_mark_eV": -0.7}, "Si 3p": {"electrons_per_atom": 3.0, "centre_eV": -3.62, "lower_mark_eV": -5.6, "upper_mark_eV": -1.2}}, "states_at_the_fermi_level_per_eV_per_atom": 1.28, "mean_states_per_eV_per_atom_in_ranges_from_the_fermi_level": {"−1.5 to 0 eV": 0.91, "−0.3 to 0 eV": 1.14, "0 to 0.3 eV": 1.12, "0 to 1.5 eV": 0.47}, "shares_at_the_fermi_level_percent": {"Ta 5d": 82, "Al 3p": 5, "Si 3p": 3, "the rest": 11}, "states_at_the_fermi_level_per_eV_per_atom_of_its_element": {"Ta 5d": 1.4, "Al 3p": 0.48, "Si 3p": 0.26}}, "structure": {"cell": {"a": 5.14}, "sites": [["Ta", "6f", 0.2514, 0, 0.5], ["Al", "1a", 0, 0, 0], ["Si", "1b", 0.5, 0.5, 0.5]], "relaxed_in": "r²SCAN", "starting_structure": "a guess, made by putting other elements into a structure that a learned potential had relaxed, and scaling its cell"}, "ground_state": {"method": "r²SCAN", "program": "our DFT code", "energy_above_hull_meV_per_atom": 132, "magnetic_order": "none"}, "notes_on_the_results": {"notes": ["Within 1.5 eV of the Fermi level the density of states, per eV and atom and averaged over about 0.1 eV, is highest (1.36) at +0.05 eV. It stays above half of that from −0.83 to +0.28 eV. Within 1.5 eV of the Fermi level it is lowest (0.19) at +0.60 eV."]}, "run_times": {"this_property": ["Our DFT code, r²SCAN single point with density of states (8 atoms, 7×7×7 k-mesh, 13×13×13 k-mesh for the density of states): 19 s on 4 vCPUs (AMD EPYC)."]}}